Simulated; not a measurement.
{"formula": "Pd13S3", "space_group": "Fd-3m", "property": "orbital make-up of the electronic states", "method": {"name": "r²SCAN, with Löwdin's projections of the states", "program": "our DFT code", "known_error": "In our tests on 61 crystals, our DFT code and VASP agreed within 0.05 eV on a centre and 1 point on a share nine times in ten, but another choice of orbitals often changes a share by 10 to 60% of itself, and typically moves a centre by 0.1 eV, or by 0.3 for an early metal's d and 0.7 for a metal's p."}, "notes": ["Our DFT code projects the states on free atoms' orbitals, made orthogonal by Löwdin's method, and our own script averages over energy, so counts and shares are approximate.", "A shell's centre is the mean energy of the middle 80% of its filled states, over all its element's atoms, and its marks are the means around their 10% and 90% points. Its count includes its share of the bonds, so a formally empty shell has one too.", "Energies are from the Fermi level, and states are counted down to −12 eV, or −17 for S 3p. A shell may have gaps between its marks, so its centre is a mean and needn't be a level. Weight in a distant band can pull a mark far out, and the centre too.", "Densities of states are of both spins, and are converged to about 5%, except beside narrow peaks and in dips. Those at the Fermi level are averaged over about 0.1 eV, so beside a steep edge they take in its tail.", "The rest of the states lies in shells that aren't named, such as most elements' outer s, or in no orbital, as between the atoms. Most metals' empty p shells aren't projected on, so their neighbours' counts and shares take in part of that weight."], "structure": {"origin_choice": 2, "cell": {"a": 12.384}, "sites": [["Pd", "8a", 0.125, 0.125, 0.125], ["Pd", "16d", 0.5, 0.5, 0.5], ["Pd", "32e", 0.2716, 0.2716, 0.2716], ["Pd", "48f", 0.3473, 0.125, 0.125], ["S", "8b", 0.375, 0.375, 0.375], ["S", "16c", 0, 0, 0]], "relaxed_in": "r²SCAN", "starting_structure": "a guess, made by putting other elements into another crystal's structure, and relaxing or resizing it with learned potentials"}, "values": {"filled_shells": {"Pd 4d": {"electrons_per_atom": 9.3, "centre_eV": -2.62, "lower_mark_eV": -4.8, "upper_mark_eV": -0.7}, "S 3p": {"electrons_per_atom": 4.2, "centre_eV": -6.03, "lower_mark_eV": -7.5, "upper_mark_eV": -1.6}}, "states_at_the_fermi_level_per_eV_per_atom": 0.72, "mean_states_per_eV_per_atom_in_ranges_from_the_fermi_level": {"−1.5 to 0 eV": 1.46, "−0.3 to 0 eV": 0.77, "0 to 0.3 eV": 0.6, "0 to 1.5 eV": 0.38}, "shares_at_the_fermi_level_percent": {"Pd 4d": 72, "S 3p": 17, "the rest": 11}, "states_at_the_fermi_level_per_eV_per_atom_of_its_element": {"Pd 4d": 0.64, "S 3p": 0.65}}, "ground_state": {"method": "r²SCAN", "program": "our DFT code", "energy_above_hull_meV_per_atom": 96, "magnetic_order": "none"}, "notes_on_the_results": {"notes": ["Within 1.5 eV of the Fermi level the density of states, per eV and atom and averaged over about 0.1 eV, is highest (2.02) at −1.15 eV. Within 1.5 eV of the Fermi level it is lowest (0.076) at +1.15 eV."]}, "run_times": {"this_property": ["Our DFT code, r²SCAN single point with density of states (32 atoms, 5×5×5 k-mesh, 9×9×9 k-mesh for the density of states): 30 s on 16 vCPUs (AMD EPYC)."]}}